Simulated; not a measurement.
{"formula": "FrTlS", "space_group": "Pnma", "property": "effective masses", "method": {"name": "r²SCAN+rVV10 without spin–orbit coupling or phonons, as the bare bands' conductivity masses, averaged over each edge's carriers at 300 K", "program": "The DFT code and BoltzTraP2 26.3.1", "known_error": "In our tests against HSE06 with spin–orbit coupling, r²SCAN's mean masses were 8% off for the electrons of 12 semiconductors and 13% off for the holes of nine, which were mostly too light."}, "notes": ["A carrier's mass is the harmonic mean over directions.", "The distance to the next band is the least at one k-point, among the states within 0.1 eV of the edge.", "Spin–orbit coupling on its heavy atoms can change the masses markedly.", "Coordinates of k are in the reciprocal axes of the conventional cell.", "The remaining notes are on the crystal's structure and ground state.", "Nearly all the compounds of Fr from which the hull is built are copies of like elements' compounds, so a missing competing phase is likelier than usual.", "The gap in r²SCAN+rVV10 is typically 20 to 30% too narrow, by our tests."], "structure": {"cell": {"a": 8.285, "b": 4.257, "c": 12.365}, "sites": [["Fr", "4c", 0.0242, 0.25, 0.1987], ["Tl", "4c", 0.3204, 0.25, 0.9515], ["S", "4c", 0.1539, 0.25, 0.6028]], "relaxed_in": "r²SCAN+rVV10", "starting_structure": "a guess, made by putting other elements into another crystal's structure, with its cell estimated from like compounds, by learned potentials and a fit to DFT's volumes"}, "values": {"electron_mass_mₑ": 0.45, "electron_masses_by_direction_mₑ": {"along a": 0.36, "along b": 0.48, "along c": 0.56}, "electron_density_of_states_mass_mₑ": 0.75, "effective_density_of_conduction_states_at_300_K_per_cm3": 1.6e+19, "conduction_bottom_at": "zone-boundary point k = (0.5, 0, 0.5)", "distance_to_the_next_conduction_band_eV": 0.0, "hole_mass_mₑ": 3.0, "hole_masses_by_direction_mₑ": {"along c": 1.9, "along b": 3.2, "along a": 5.4}, "hole_density_of_states_mass_mₑ": 4.8, "effective_density_of_valence_states_at_300_K_per_cm3": 2.6e+20, "valence_top_at": "Γ", "distance_to_the_next_valence_band_eV": 0.0}, "ground_state": {"method": "r²SCAN+rVV10", "program": "dft", "energy_above_hull_meV_per_atom": 0, "magnetic_order": "none"}, "notes_on_the_results": {"notes": ["Two bands meet at the conduction bottom, to within 5 meV."]}, "run_times": {"this_property": ["r²SCAN+rVV10 single point with band energies, 6 runs (12 atoms, 30 k-points): from 21 s (bands at 36 k-points) to 1.8 min (bands at 253 k-points) on 16 vCPUs, summing to 6.3 min.", "BoltzTraP2, band interpolation and Boltzmann transport (12 atoms, 5 bands, 656 irreducible k-points): 12 s on 4 vCPUs (Intel Xeon).", "Together these used 1.7 vCPU-hours."]}}